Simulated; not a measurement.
{"series": "Whole layers on Au(110)", "what_changes": "the metal", "about": "These values are gathered from the members' own records, and the series may have further members that aren't given here. A pair of members is compared in the methods that have both. The methods disagree on it if two put it in opposite orders, each by more than any stated margin, and it's otherwise too close to tell if one is within that margin. Signs are counted likewise. A percentage is null where the mean size is within the margin. Agreement between methods doesn't show that they're right.", "quantities": [{"quantity": "layer 1's energy per atom over the bulk metal, in eV", "methods_and_checks": ["Slab DFT in our DFT code, on pseudomorphic layers in the face's smallest cell, whose stacking r²SCAN+rVV10 chose and each method relaxed (VASP's values are single points). A negative first layer wets. This method missed our own mark against measurements. In r²SCAN+rVV10 the first layer's sign gave the observed growth in 29 of 35 pairs, and wrongly said 'wets' in 1 and 'does not wet' in 5, while guessing that metals alone are wetted gets 29. Most of the latter misses are cobalt's. Real growth needn't be in equilibrium, and no nitride or carbide was among those pairs. On twelve of their own faces, metals' layers, which should be zero, were within 0.04 eV of it (about 1% of their cohesive energies). The smallest cell can hold a layer that isn't stable. "], "members": [{"member": "Ag", "r²SCAN+rVV10": -0.16, "PBEsol": -0.13, "rev-vdW-DF2": -0.13, "RPBE": -0.1}, {"member": "Al", "note": "A stack of 1 under which the substrate had torn or sheared, by over 0.8 Å, was 0.36 eV lower in r²SCAN+rVV10, and was set aside. Its own record lists doubts.", "r²SCAN+rVV10": -0.8, "PBEsol": -0.81, "rev-vdW-DF2": -0.8}, {"member": "Co", "note": "A stack of 1 under which the substrate had torn or sheared, by over 0.8 Å, was 0.09 eV lower in r²SCAN+rVV10, and was set aside. Its own record lists doubts.", "r²SCAN+rVV10": 0.73, "PBEsol": 1.27}, {"member": "Cu", "note": "A stack of 1 under which the substrate had torn or sheared, by over 0.8 Å, was 0.10 eV lower in r²SCAN+rVV10, and was set aside. Its own record lists doubts.", "r²SCAN+rVV10": 0.13, "PBEsol": 0.15, "rev-vdW-DF2": 0.11, "RPBE": 0.15}, {"member": "Fe", "note": "A stack of 1 under which the substrate had torn or sheared, by over 0.8 Å, was 0.08 eV lower in r²SCAN+rVV10, and was set aside. Its own record lists doubts.", "r²SCAN+rVV10": 0.74, "PBEsol": 1.05, "rev-vdW-DF2": 1.0, "RPBE": 0.93}, {"member": "Ir", "note": "A stack of 1 under which the substrate had torn or sheared, by over 0.8 Å, was 0.04 eV lower in r²SCAN+rVV10, and was set aside. Its own record lists doubts.", "r²SCAN+rVV10": 2.09, "PBEsol": 2.07, "rev-vdW-DF2": 1.99, "RPBE": 1.91}, {"member": "Mo", "note": "Its own record lists doubts.", "r²SCAN+rVV10": 2.17, "PBEsol": 2.17, "rev-vdW-DF2": 2.17, "RPBE": 2.27}, {"member": "Nb", "note": "Its own record lists doubts.", "r²SCAN+rVV10": 1.03, "PBEsol": 1.04, "rev-vdW-DF2": 1.07, "RPBE": 1.23}, {"member": "Ni", "note": "A stack of 1 under which the substrate had torn or sheared, by over 0.8 Å, was 0.13 eV lower in r²SCAN+rVV10, and was set aside. Its own record lists doubts.", "r²SCAN+rVV10": 0.71, "PBEsol": 0.77, "rev-vdW-DF2": 0.72, "RPBE": 0.73}, {"member": "Os", "note": "Its own record lists doubts.", "r²SCAN+rVV10": 3.14, "PBEsol": 3.16, "rev-vdW-DF2": 3.08, "RPBE": 3.06}, {"member": "Pd", "note": "Its own record lists doubts.", "r²SCAN+rVV10": 0.15, "PBEsol": 0.2, "rev-vdW-DF2": 0.19, "RPBE": 0.15}, {"member": "Pt", "note": "Its own record lists doubts.", "r²SCAN+rVV10": 0.73, "PBEsol": 0.75, "rev-vdW-DF2": 0.72, "RPBE": 0.65}, {"member": "Re", "note": "A stack of 1 under which the substrate had torn or sheared, by over 0.8 Å, was 0.07 eV lower in r²SCAN+rVV10, and was set aside. Its own record lists doubts.", "r²SCAN+rVV10": 3.19, "PBEsol": 3.11, "rev-vdW-DF2": 3.07, "RPBE": 3.15}, {"member": "Rh", "note": "Its own record lists doubts.", "r²SCAN+rVV10": 1.18, "PBEsol": 1.29, "rev-vdW-DF2": 1.24, "RPBE": 1.17}, {"member": "Ru", "note": "Its own record lists doubts.", "r²SCAN+rVV10": 1.91, "PBEsol": 2.22, "rev-vdW-DF2": 2.15, "RPBE": 2.04}, {"member": "Ta", "r²SCAN+rVV10": 1.41, "PBEsol": 1.32, "rev-vdW-DF2": 1.35, "RPBE": 1.53}, {"member": "Ti", "r²SCAN+rVV10": -0.18, "PBEsol": -0.05, "rev-vdW-DF2": -0.02, "RPBE": 0.14}, {"member": "V", "note": "Its own record lists doubts.", "r²SCAN+rVV10": 0.5, "PBEsol": 1.01, "rev-vdW-DF2": 0.96, "RPBE": 0.92}, {"member": "W", "note": "Its own record lists doubts.", "r²SCAN+rVV10": 2.94, "PBEsol": 2.75, "rev-vdW-DF2": 2.75, "RPBE": 2.9}, {"member": "Zn", "note": "A stack of 1 under which the substrate had torn or sheared, by over 0.8 Å, was 0.11 eV lower in r²SCAN+rVV10, and was set aside. Its own record lists doubts.", "r²SCAN+rVV10": -0.56, "PBEsol": -0.55, "rev-vdW-DF2": -0.55}], "agreement": {"margin": 0.04, "PBEsol against r²SCAN+rVV10": {"on_each_member's_sign": {"agree": 20, "disagree": 0}, "on_each_pair's_order": {"agree": 171, "disagree": 6, "too_close_to_tell": 13}, "mean_difference": 0.087, "mean_absolute_difference_as_percent_of_the_mean_size": 10.3, "mean_absolute_difference_in_changes_between_members_as_percent_of_their_mean_size": 14.2}, "rev-vdW-DF2 against r²SCAN+rVV10": {"on_each_member's_sign": {"agree": 18, "disagree": 0, "too_close_to_tell": 1}, "on_each_pair's_order": {"agree": 160, "disagree": 3, "too_close_to_tell": 8}, "mean_difference": 0.0395, "mean_absolute_difference_as_percent_of_the_mean_size": 7.9, "mean_absolute_difference_in_changes_between_members_as_percent_of_their_mean_size": 11.2}, "RPBE against r²SCAN+rVV10": {"on_each_member's_sign": {"agree": 16, "disagree": 1}, "on_each_pair's_order": {"agree": 124, "disagree": 4, "too_close_to_tell": 8}, "mean_difference": 0.0676, "mean_absolute_difference_as_percent_of_the_mean_size": 9.0, "mean_absolute_difference_in_changes_between_members_as_percent_of_their_mean_size": 13.2}}}, {"quantity": "layer 2's energy per atom over the bulk metal, in eV", "methods_and_checks": ["Slab DFT in our DFT code, on pseudomorphic layers in the face's smallest cell, whose stacking r²SCAN+rVV10 chose and each method relaxed (VASP's values are single points). A negative first layer wets. This method missed our own mark against measurements. In r²SCAN+rVV10 the first layer's sign gave the observed growth in 29 of 35 pairs, and wrongly said 'wets' in 1 and 'does not wet' in 5, while guessing that metals alone are wetted gets 29. Most of the latter misses are cobalt's. Real growth needn't be in equilibrium, and no nitride or carbide was among those pairs. On twelve of their own faces, metals' layers, which should be zero, were within 0.04 eV of it (about 1% of their cohesive energies). The smallest cell can hold a layer that isn't stable. "], "members": [{"member": "Ag", "r²SCAN+rVV10": 0.03, "PBEsol": 0.04, "rev-vdW-DF2": 0.03, "RPBE": 0.03}, {"member": "Al", "note": "A stack of 1 under which the substrate had torn or sheared, by over 0.8 Å, was 0.36 eV lower in r²SCAN+rVV10, and was set aside. Its own record lists doubts.", "r²SCAN+rVV10": 0.17, "PBEsol": 0.12, "rev-vdW-DF2": 0.13}, {"member": "Co", "note": "In r²SCAN+rVV10's stack of 2, the two layers differ in height by only 0.53 Å, and so are really one denser, buckled layer. The misfit strain of the open face doesn't describe it, and an energy that uses this stack includes that change of structure. A stack of 1 under which the substrate had torn or sheared, by over 0.8 Å, was 0.09 eV lower in r²SCAN+rVV10, and was set aside. Its own record lists doubts.", "r²SCAN+rVV10": 0.9, "PBEsol": 0.87}, {"member": "Cu", "note": "In r²SCAN+rVV10's stack of 2, the two layers differ in height by only 0.50 Å, and so are really one denser, buckled layer. The misfit strain of the open face doesn't describe it, and an energy that uses this stack includes that change of structure. A stack of 1 under which the substrate had torn or sheared, by over 0.8 Å, was 0.10 eV lower in r²SCAN+rVV10, and was set aside. Its own record lists doubts.", "r²SCAN+rVV10": 0.51, "PBEsol": 0.48, "rev-vdW-DF2": 0.42, "RPBE": 0.42}, {"member": "Fe", "note": "In r²SCAN+rVV10's stack of 2, the two layers differ in height by only 0.59 Å, and so are really one denser, buckled layer. The misfit strain of the open face doesn't describe it, and an energy that uses this stack includes that change of structure. A stack of 1 under which the substrate had torn or sheared, by over 0.8 Å, was 0.08 eV lower in r²SCAN+rVV10, and was set aside. Its own record lists doubts.", "r²SCAN+rVV10": 0.79, "PBEsol": 0.85, "rev-vdW-DF2": 0.79, "RPBE": 0.75}, {"member": "Ir", "note": "In r²SCAN+rVV10's stack of 2, the two layers differ in height by only 0.74 Å, and so are really one denser, buckled layer. The misfit strain of the open face doesn't describe it, and an energy that uses this stack includes that change of structure. A stack of 1 under which the substrate had torn or sheared, by over 0.8 Å, was 0.04 eV lower in r²SCAN+rVV10, and was set aside. Its own record lists doubts.", "r²SCAN+rVV10": -0.03, "PBEsol": -0.05, "rev-vdW-DF2": 0.0, "RPBE": 0.12}, {"member": "Mo", "note": "Its own record lists doubts.", "r²SCAN+rVV10": 0.02, "PBEsol": -0.05, "rev-vdW-DF2": -0.03, "RPBE": 0.01}, {"member": "Nb", "note": "Its own record lists doubts.", "r²SCAN+rVV10": 0.05, "PBEsol": 0.08, "rev-vdW-DF2": 0.1, "RPBE": 0.11}, {"member": "Ni", "note": "In r²SCAN+rVV10's stack of 2, the two layers differ in height by only 0.33 Å, and so are really one denser, buckled layer. The misfit strain of the open face doesn't describe it, and an energy that uses this stack includes that change of structure. A stack of 1 under which the substrate had torn or sheared, by over 0.8 Å, was 0.13 eV lower in r²SCAN+rVV10, and was set aside. Its own record lists doubts.", "r²SCAN+rVV10": 0.85, "PBEsol": 0.91, "rev-vdW-DF2": 0.85, "RPBE": 0.82}, {"member": "Os", "note": "Its own record lists doubts.", "r²SCAN+rVV10": 0.05, "PBEsol": -0.09, "rev-vdW-DF2": -0.01, "RPBE": 0.16}, {"member": "Pd", "note": "Its own record lists doubts.", "r²SCAN+rVV10": 0.27, "PBEsol": 0.26, "rev-vdW-DF2": 0.25, "RPBE": 0.24}, {"member": "Pt", "note": "In r²SCAN+rVV10's stack of 2, the two layers differ in height by only 0.60 Å, and so are really one denser, buckled layer. The misfit strain of the open face doesn't describe it, and an energy that uses this stack includes that change of structure. Its own record lists doubts.", "r²SCAN+rVV10": -0.02, "PBEsol": 0.0, "rev-vdW-DF2": 0.0, "RPBE": -0.01}, {"member": "Re", "note": "A stack of 1 under which the substrate had torn or sheared, by over 0.8 Å, was 0.07 eV lower in r²SCAN+rVV10, and was set aside. Its own record lists doubts.", "r²SCAN+rVV10": -0.35, "PBEsol": -0.34, "rev-vdW-DF2": -0.3, "RPBE": -0.22}, {"member": "Rh", "note": "Its own record lists doubts.", "r²SCAN+rVV10": 0.31, "PBEsol": 0.36, "rev-vdW-DF2": 0.38, "RPBE": 0.41}, {"member": "Ru", "note": "Its own record lists doubts.", "r²SCAN+rVV10": 0.67, "PBEsol": 0.38, "rev-vdW-DF2": 0.45, "RPBE": 0.59}, {"member": "Ta", "r²SCAN+rVV10": 0.02, "PBEsol": 0.04, "rev-vdW-DF2": 0.05, "RPBE": 0.06}, {"member": "Ti", "r²SCAN+rVV10": 0.34, "PBEsol": 0.3, "rev-vdW-DF2": 0.33, "RPBE": 0.39}, {"member": "V", "note": "Its own record lists doubts.", "r²SCAN+rVV10": 0.7, "PBEsol": 0.4, "rev-vdW-DF2": 0.44, "RPBE": 0.84}, {"member": "W", "note": "Its own record lists doubts.", "r²SCAN+rVV10": 0.04, "PBEsol": 0.03, "rev-vdW-DF2": 0.03, "RPBE": 0.09}, {"member": "Zn", "note": "In r²SCAN+rVV10's stack of 2, the two layers differ in height by only 0.38 Å, and so are really one denser, buckled layer. The misfit strain of the open face doesn't describe it, and an energy that uses this stack includes that change of structure. A stack of 1 under which the substrate had torn or sheared, by over 0.8 Å, was 0.11 eV lower in r²SCAN+rVV10, and was set aside. Its own record lists doubts.", "r²SCAN+rVV10": 0.17, "PBEsol": 0.19, "rev-vdW-DF2": 0.17}], "agreement": {"margin": 0.04, "PBEsol against r²SCAN+rVV10": {"on_each_member's_sign": {"agree": 13, "disagree": 1, "too_close_to_tell": 6}, "on_each_pair's_order": {"agree": 155, "disagree": 3, "too_close_to_tell": 32}, "mean_difference": -0.0355, "mean_absolute_difference_as_percent_of_the_mean_size": 20.2, "mean_absolute_difference_in_changes_between_members_as_percent_of_their_mean_size": 25.1}, "rev-vdW-DF2 against r²SCAN+rVV10": {"on_each_member's_sign": {"agree": 12, "disagree": 0, "too_close_to_tell": 7}, "on_each_pair's_order": {"agree": 138, "disagree": 0, "too_close_to_tell": 33}, "mean_difference": -0.0268, "mean_absolute_difference_as_percent_of_the_mean_size": 18.7, "mean_absolute_difference_in_changes_between_members_as_percent_of_their_mean_size": 23.5}, "RPBE against r²SCAN+rVV10": {"on_each_member's_sign": {"agree": 11, "disagree": 0, "too_close_to_tell": 6}, "on_each_pair's_order": {"agree": 104, "disagree": 4, "too_close_to_tell": 28}, "mean_difference": 0.0329, "mean_absolute_difference_as_percent_of_the_mean_size": 22.2, "mean_absolute_difference_in_changes_between_members_as_percent_of_their_mean_size": 22.8}}}, {"quantity": "the first layer buried under the substrate's top one, over lying on it, in eV per atom", "methods_and_checks": ["Slab DFT in our DFT code, on pseudomorphic layers in the face's smallest cell, whose stacking r²SCAN+rVV10 chose and each method relaxed (VASP's values are single points). A negative first layer wets. This method missed our own mark against measurements. In r²SCAN+rVV10 the first layer's sign gave the observed growth in 29 of 35 pairs, and wrongly said 'wets' in 1 and 'does not wet' in 5, while guessing that metals alone are wetted gets 29. Most of the latter misses are cobalt's. Real growth needn't be in equilibrium, and no nitride or carbide was among those pairs. On twelve of their own faces, metals' layers, which should be zero, were within 0.04 eV of it (about 1% of their cohesive energies). The smallest cell can hold a layer that isn't stable. "], "members": [{"member": "Ag", "r²SCAN+rVV10": -0.01, "PBEsol": 0.02, "rev-vdW-DF2": -0.01, "RPBE": -0.03}, {"member": "Al", "note": "A stack of 1 under which the substrate had torn or sheared, by over 0.8 Å, was 0.36 eV lower in r²SCAN+rVV10, and was set aside. Its own record lists doubts.", "r²SCAN+rVV10": -0.07, "PBEsol": -0.15, "rev-vdW-DF2": -0.11}, {"member": "Co", "note": "A stack of 1 under which the substrate had torn or sheared, by over 0.8 Å, was 0.09 eV lower in r²SCAN+rVV10, and was set aside. Its own record lists doubts.", "r²SCAN+rVV10": -0.1, "PBEsol": -0.11}, {"member": "Cu", "note": "A stack of 1 under which the substrate had torn or sheared, by over 0.8 Å, was 0.10 eV lower in r²SCAN+rVV10, and was set aside. Its own record lists doubts.", "r²SCAN+rVV10": -0.02, "PBEsol": -0.01, "rev-vdW-DF2": -0.02, "RPBE": -0.07}, {"member": "Fe", "note": "A stack of 1 under which the substrate had torn or sheared, by over 0.8 Å, was 0.08 eV lower in r²SCAN+rVV10, and was set aside. Its own record lists doubts.", "r²SCAN+rVV10": -0.2, "PBEsol": -0.24, "rev-vdW-DF2": -0.24, "RPBE": -0.29}, {"member": "Ir", "note": "A stack of 1 under which the substrate had torn or sheared, by over 0.8 Å, was 0.04 eV lower in r²SCAN+rVV10, and was set aside. Its own record lists doubts.", "r²SCAN+rVV10": -0.51, "PBEsol": -0.56, "rev-vdW-DF2": -0.48, "RPBE": -0.35}, {"member": "Mo", "note": "Its own record lists doubts.", "r²SCAN+rVV10": -0.86, "PBEsol": -1.03, "rev-vdW-DF2": -0.97, "RPBE": -0.92}, {"member": "Nb", "note": "Its own record lists doubts.", "r²SCAN+rVV10": -1.11, "PBEsol": -1.17, "rev-vdW-DF2": -1.15, "RPBE": -1.16}, {"member": "Ni", "note": "A stack of 1 under which the substrate had torn or sheared, by over 0.8 Å, was 0.13 eV lower in r²SCAN+rVV10, and was set aside. Its own record lists doubts.", "r²SCAN+rVV10": -0.13, "PBEsol": -0.15, "rev-vdW-DF2": -0.14, "RPBE": -0.15}, {"member": "Os", "note": "Its own record lists doubts.", "r²SCAN+rVV10": -0.66, "PBEsol": -0.77, "rev-vdW-DF2": -0.66, "RPBE": -0.56}, {"member": "Pd", "note": "Its own record lists doubts.", "r²SCAN+rVV10": -0.26, "PBEsol": -0.26, "rev-vdW-DF2": -0.26, "RPBE": -0.24}, {"member": "Pt", "note": "Its own record lists doubts.", "r²SCAN+rVV10": -0.41, "PBEsol": -0.43, "rev-vdW-DF2": -0.4, "RPBE": -0.33}, {"member": "Re", "note": "A stack of 1 under which the substrate had torn or sheared, by over 0.8 Å, was 0.07 eV lower in r²SCAN+rVV10, and was set aside. Its own record lists doubts.", "r²SCAN+rVV10": -0.88, "PBEsol": -0.99, "rev-vdW-DF2": -0.87, "RPBE": -0.79}, {"member": "Rh", "note": "Its own record lists doubts.", "r²SCAN+rVV10": -0.41, "PBEsol": -0.46, "rev-vdW-DF2": -0.43, "RPBE": -0.39}, {"member": "Ru", "note": "Its own record lists doubts.", "r²SCAN+rVV10": -0.53, "PBEsol": -0.6, "rev-vdW-DF2": -0.56, "RPBE": -0.52}, {"member": "Ta", "r²SCAN+rVV10": -1.24, "PBEsol": -1.28, "rev-vdW-DF2": -1.22, "RPBE": -1.25}, {"member": "Ti", "r²SCAN+rVV10": -0.68, "PBEsol": -0.8, "rev-vdW-DF2": -0.81, "RPBE": -0.83}, {"member": "V", "note": "Its own record lists doubts.", "r²SCAN+rVV10": -0.43, "PBEsol": -0.51, "rev-vdW-DF2": -0.51, "RPBE": -0.58}, {"member": "W", "note": "Its own record lists doubts.", "r²SCAN+rVV10": -1.13, "PBEsol": -1.21, "rev-vdW-DF2": -1.1, "RPBE": -1.06}, {"member": "Zn", "note": "A stack of 1 under which the substrate had torn or sheared, by over 0.8 Å, was 0.11 eV lower in r²SCAN+rVV10, and was set aside. Its own record lists doubts.", "r²SCAN+rVV10": 0.03, "PBEsol": 0.03, "rev-vdW-DF2": 0.03}], "agreement": {"margin": 0.04, "PBEsol against r²SCAN+rVV10": {"on_each_member's_sign": {"agree": 17, "disagree": 0, "too_close_to_tell": 3}, "on_each_pair's_order": {"agree": 176, "disagree": 0, "too_close_to_tell": 14}, "mean_difference": -0.0535, "mean_absolute_difference_as_percent_of_the_mean_size": 11.9, "mean_absolute_difference_in_changes_between_members_as_percent_of_their_mean_size": 12.5}, "rev-vdW-DF2 against r²SCAN+rVV10": {"on_each_member's_sign": {"agree": 16, "disagree": 0, "too_close_to_tell": 3}, "on_each_pair's_order": {"agree": 159, "disagree": 0, "too_close_to_tell": 12}, "mean_difference": -0.0211, "mean_absolute_difference_as_percent_of_the_mean_size": 6.3, "mean_absolute_difference_in_changes_between_members_as_percent_of_their_mean_size": 10.3}, "RPBE against r²SCAN+rVV10": {"on_each_member's_sign": {"agree": 15, "disagree": 0, "too_close_to_tell": 2}, "on_each_pair's_order": {"agree": 119, "disagree": 3, "too_close_to_tell": 14}, "mean_difference": -0.00294, "mean_absolute_difference_as_percent_of_the_mean_size": 12.1, "mean_absolute_difference_in_changes_between_members_as_percent_of_their_mean_size": 22.2}}}]}